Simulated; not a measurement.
{"material": "Fm-3m Au(110) on Cmce FeSi₂(110)", "family": "metals on semiconductors and insulators", "design": {"substrate": "FeSi2", "film": "Au", "fit": 1}, "method": "One abrupt interface between two stoichiometric slabs in vacuum, at 0 K, with the film strained to the substrate. Each crystal was relaxed beforehand in r²SCAN+rVV10 in VASP. The learned potential PET-MAD ranked its faces and endings, and with D3 chose the arrangement, and but for a ferromagnet set the film's thinning and inner displacements and each slab's far face, which DFT holds as they are. r²SCAN+rVV10 in our DFT code (PAW, 480 eV, dipole correction) relaxed up to 6 Å on each side of the interface, and the same atoms of each slab alone, for up to three pairs of endings. The values are those of the pair with the highest work of separation less what its two cuts cost in the potential. Band edges are those of the unstrained bulk crystals in HSE06, plus any spin–orbit shift from r²SCAN in VASP, lined up by the atoms' potentials in each slab's middle, and followed to the interface along any field there.", "check_against_measurements": {"summary": "The barriers were compared with published measurements on 249 pairs, whatever face was measured and with a pair's two barriers related by its measured gap, and were 0.45 eV off for electrons and 0.53 for holes (root mean square), with the largest misses on wide gaps. Their differences between two substrates under one metal beat predicting none, though for electrons only narrowly without the gaps of over 5 eV, but those between two metals on one substrate didn't: they were 0.44 eV off against 0.38, though 70% of those measured at 0.2 eV or more had the right sign. The works were compared with those of 62 pairs, mostly from liquid drops on ceramics or glass and then raised by 28% (the median by which the solid metals' calculated surface energies exceed their liquids' measured surface tensions), and were 0.76 J/m² too high on average, most of all on nitrides, SiC and diamond, and their differences were worse than predicting none (1.04 against 0.54 J/m²). The dipole is unchecked. Where two metals' barriers were calculated to differ by 0.65 eV or more, the measured difference was typically a third of that, so a ranking of metals is the calculation's, and may not hold in real contacts. The 25 electron barriers that were calculated at 0.6 eV or less, with 1.5 eV or more for holes, were 0.5 eV too low on average. About a fifth of the library was added after this comparison: most of its magnets, ordered alloys and semimetals, every crystal of over 24 atoms, and those with Pr, Nd or a noble gas. Eleven electron barriers with those metals, seven of them Cr's, were then 0.77 eV off, or 0.43 without Cr on BN, which was 2.2 eV too low. Three more were stopped unfinished.", "properties": {"electron barrier": {"bar": "missed, with an error in a change of substrate of 0.63 eV, against a bar of 0.40 and 1.31 for predicting no change", "least_change_taken_as_resolved": "0.65 eV"}, "hole barrier": {"bar": "missed, with an error in a change of substrate of 0.80 eV, against a bar of 0.40 and 1.71 for predicting no change", "least_change_taken_as_resolved": "0.8 eV"}}, "failed": {"a barrier's change between two metals on one substrate": "an error of 0.44 eV, against a bar of 0.40 and 0.38 for predicting no change", "work of separation": "an error in a change of 1.04 J/m², against a bar of 0.45 and 0.54 for predicting no change"}}, "known_limit": "Against measurements of liquid metals on crystals with a gap, this method's works of separation did worse than predicting no change. They are those of ideal, clean faces, and can be many times the measured ones, above all on diamond, SiC and nitrides.", "warnings": ["Nothing tests whether the two crystals would react, or whether this interface could be grown. Other faces, endings or oxygen contents can give very different values."], "caution": "Some of these results are doubtful; see the notes after them.", "substrate": {"formula": "FeSi2", "space_group": "Cmce", "lattice_lengths_A": [9.8, 7.695, 7.743], "face": "(110)", "cells_in_the_ending": 1, "outer_planes_before_relaxing": "Si₂, FeSi₂ at 0.5 Å, Fe at 0.8 Å, Fe₂Si at 1.4 Å", "hse06_gap_eV": 1.62, "spin_orbit_coupling_included": false, "bare_ionisation_energy_eV": 5.36, "bare_electron_affinity_eV": 3.73}, "film": {"formula": "Au", "space_group": "Fm-3m", "lattice_lengths_A": [4.112, 4.112, 4.112], "face": "(110)", "cells_in_the_ending": 1, "outer_planes_before_relaxing": "Au, Au at 1.5 Å, Au at 2.9 Å", "bare_work_function_eV": 5.02}, "fit": "8 cells of Au(110) on 2 of FeSi₂(110), with [3-3-2] along [1-1-2], in 96.5 Å² and 256 atoms; the film is strained by +3.5% and −2.6% in the plane and −0.4% along its normal", "values": {"electron_barrier_eV": 1.26, "hole_barrier_eV": 0.37, "work_of_separation_J_per_m2": 2.7, "shortest_distance_across_A": 2.34, "interface_dipole_eV": 0.03}, "standard_errors": {"electron_barrier_eV": 0.2, "hole_barrier_eV": 0.2}, "definitions": {"electron_barrier_eV": "The substrate's conduction edge less the Fermi level.", "hole_barrier_eV": "The Fermi level less the substrate's valence edge.", "work_of_separation_J_per_m2": "The energy to part the interface into two relaxed slabs, with the film still strained.", "shortest_distance_across_A": "The shortest distance between an atom of the substrate and one of the film.", "interface_dipole_eV": "How far joining raises the film's levels against the substrate's, from where a common vacuum level puts them.", "standard_errors": "Rough allowances for tied endings, a field in a slab or charge in r²SCAN's bands. They aren't statistical, and leave out the method's own error."}, "search": ["the learned potential PET-MAD, with D3's dispersion, relaxed 32 placings, and has a work of separation of 2.69 J/m² for this one", "FeSi₂ ends, before relaxing and in one cell of its face, in Si₂, FeSi₂ at 0.5 Å, Fe at 0.8 Å, Fe₂Si at 1.4 Å"], "other_endings": [], "bonding": "shortest distance across 2.34 Å (Au–Si, the film's atom first); contacts within 1.17 times their covalent radii and 0.7 Å of both atoms' shortest: Au–Si 15.5 per nm² at 2.34–2.84 Å, Au–Fe 10.4 per nm² at 2.62–3.01 Å", "structure": {"cell_A": [[6.23, 7.743, 0.0], [-6.23, 7.743, 0.0], [0.0, 0.0, 48.0]], "symbols": "Si Si Si Si Fe Fe Fe Fe Si Si Si Si Si Si Si Si Fe Fe Fe Fe Si Si Si Si Si Si Si Si Fe Fe Fe Fe Si Si Si Si Si Si Si Si Fe Fe Fe Fe Si Si Si Si Si Si Si Si Fe Fe Fe Fe Si Si Si Si Si Si Si Si Fe Fe Fe Fe Si Si Si Si Si Si Si Si Fe Fe Fe Fe Si Si Si Si Si Si Si Si Fe Fe Fe Fe Si Si Si Si Si Si Si Si Fe Fe Fe Fe Si Si Si Si Si Si Si Si Fe Fe Fe Fe Si Si Si Si Si Si Si Si Fe Fe Fe Fe Si Si Si Si Si Si Si Si Fe Fe Fe Fe Si Si Si Si Si Si Si Si Fe Fe Fe Fe Si Si Si Si Si Si Si Si Fe Fe Fe Fe Si Si Si Si Si Si Si Si Fe Fe Fe Fe Si Si Si Si Si Si Si Si Fe Fe Fe Fe Si Si Si Si Au Au Au Au Au Au Au Au Au Au Au Au Au Au Au Au Au Au Au Au Au Au Au Au Au Au Au Au Au Au Au Au Au Au Au Au Au Au Au Au Au Au Au Au Au Au Au Au Au Au Au Au Au Au Au Au Au Au Au Au Au Au Au Au", "substrate_atoms": 192, "positions_from_the_learned_potential_A": [[-1.44, 9.9, 6.7], [1.73, 3.49, 6.73], [2.01, 7.4, 6.89], [-1.05, 13.39, 7.02], [0.63, 1.52, 7.29], [-1.96, 7.78, 7.41], [-2.49, 11.66, 7.76], [1.19, 5.39, 7.88], [-3.4, 9.51, 8.01], [-0.21, 11.32, 8.19], [0.03, 15.09, 8.43], [3.28, 6.03, 8.55], [0.87, 1.77, 9.56], [-2.1, 8.12, 9.66], [-1.89, 12.0, 9.94], [1.3, 5.98, 10.08], [-3.26, 10.15, 10.26], [0.38, 3.87, 10.41], [-0.12, 7.74, 10.78], [3.51, 6.28, 10.92], [-1.03, 9.86, 11.05], [-4.08, 8.12, 11.2], [2.37, 4.25, 11.5], [-0.61, 13.37, 11.58], [-2.98, 9.86, 12.57], [0.27, 3.49, 12.67], [0.49, 7.36, 12.95], [3.67, 5.63, 13.11], [-0.88, 9.19, 13.24], [-3.47, 7.74, 13.39], [2.25, 3.87, 13.79], [-0.34, 13.07, 13.93], [1.34, 1.76, 14.07], [-1.71, 11.23, 14.22], [4.74, 7.36, 14.51], [1.77, 5.99, 14.6], [-0.61, 9.5, 15.6], [-3.59, 8.13, 15.7], [2.87, 4.26, 15.98], [-0.19, 13.73, 16.14], [1.5, 2.42, 16.27], [-1.09, 11.61, 16.41], [-1.6, 7.74, 16.82], [2.04, 6.29, 16.96], [-2.51, 9.86, 17.09], [-5.56, 8.13, 17.25], [0.89, 4.26, 17.53], [4.14, 5.63, 17.63], [-4.46, 9.86, 18.62], [-1.21, 11.23, 18.72], [5.24, 7.36, 19.01], [2.19, 5.63, 19.16], [-2.36, 9.19, 19.3], [-4.94, 7.74, 19.44], [0.77, 3.87, 19.84], [-1.82, 13.07, 19.99], [-0.13, 9.5, 20.12], [-3.19, 11.23, 20.27], [3.27, 7.36, 20.56], [0.29, 5.99, 20.66], [-2.09, 9.5, 21.65], [-5.06, 8.13, 21.75], [1.39, 4.26, 22.03], [4.57, 5.99, 22.19], [0.02, 2.42, 22.32], [-2.57, 11.61, 22.46], [-3.08, 7.74, 22.87], [0.56, 6.29, 23.01], [-3.99, 9.86, 23.14], [-0.81, 8.13, 23.3], [-0.59, 12.0, 23.59], [2.67, 5.63, 23.68], [0.29, 2.11, 24.67], [-2.69, 11.24, 24.75], [3.76, 7.36, 25.05], [0.72, 5.63, 25.2], [-3.84, 9.2, 25.32], [-0.2, 7.74, 25.46], [-0.71, 11.62, 25.83], [2.92, 5.33, 26.01], [-1.63, 9.5, 26.13], [1.57, 3.49, 26.32], [1.78, 7.36, 26.59], [-1.21, 13.72, 26.7], [-3.59, 9.47, 27.68], [-0.34, 8.11, 27.75], [-0.12, 11.9, 27.98], [3.05, 5.96, 28.23], [-1.48, 10.09, 28.29], [2.17, 3.82, 28.5], [-4.56, 7.73, 28.89], [-0.99, 13.99, 29.0], [0.69, 2.12, 29.22], [-2.3, 8.2, 29.41], [-2.0, 11.95, 29.51], [1.12, 5.59, 29.71], [-1.44, 2.15, 6.7], [1.73, 11.23, 6.73], [-4.22, 7.4, 6.89], [-1.05, 5.65, 7.02], [0.63, 9.26, 7.29], [4.27, 7.78, 7.41], [-2.49, 3.92, 7.76], [1.19, 13.14, 7.88], [2.83, 9.51, 8.01], [-0.21, 3.58, 8.19], [0.03, 7.35, 8.43], [-2.95, 6.03, 8.55], [0.87, 9.51, 9.56], [4.13, 8.12, 9.66], [-1.89, 4.26, 9.94], [1.3, 13.72, 10.08], [2.97, 10.15, 10.26], [0.38, 11.61, 10.41], [6.11, 7.74, 10.78], [-2.72, 6.28, 10.92], [-1.03, 2.11, 11.05], [2.15, 8.12, 11.2], [2.37, 12.0, 11.5], [-0.61, 5.63, 11.58], [3.25, 9.86, 12.57], [0.27, 11.23, 12.67], [-5.74, 7.36, 12.95], [-2.56, 5.63, 13.11], [-0.88, 1.45, 13.24], [2.76, 7.74, 13.39], [2.25, 11.61, 13.79], [-0.34, 5.32, 13.93], [1.34, 9.5, 14.07], [-1.71, 3.49, 14.22], [-1.49, 7.36, 14.51], [-4.46, 5.99, 14.6], [-0.61, 1.76, 15.6], [2.64, 8.13, 15.7], [-3.36, 4.26, 15.98], [-0.19, 5.99, 16.14], [1.5, 10.16, 16.27], [-1.09, 3.87, 16.41], [4.63, 7.74, 16.82], [-4.19, 6.29, 16.96], [3.72, 9.86, 17.09], [0.67, 8.13, 17.25], [0.89, 12.0, 17.53], [-2.09, 5.63, 17.63], [1.77, 9.86, 18.62], [-1.21, 3.49, 18.72], [-0.99, 7.36, 19.01], [-4.04, 5.63, 19.16], [3.87, 9.19, 19.3], [1.29, 7.74, 19.44], [0.77, 11.61, 19.84], [-1.82, 5.32, 19.99], [-0.13, 1.76, 20.12], [3.04, 11.23, 20.27], [-2.96, 7.36, 20.56], [0.29, 13.73, 20.66], [4.14, 9.5, 21.65], [1.17, 8.13, 21.75], [1.39, 12.0, 22.03], [-1.66, 5.99, 22.19], [0.02, 10.16, 22.32], [-2.57, 3.87, 22.46], [3.15, 7.74, 22.87], [0.56, 14.03, 23.01], [2.24, 9.86, 23.14], [5.42, 8.13, 23.3], [-0.59, 4.26, 23.59], [-3.56, 5.63, 23.68], [0.29, 9.85, 24.66], [-2.68, 3.5, 24.76], [-2.47, 7.36, 25.05], [0.71, 13.39, 25.21], [2.39, 9.2, 25.32], [6.02, 7.74, 25.49], [-0.69, 3.87, 25.87], [-3.3, 5.34, 26.01], [4.61, 9.5, 26.16], [1.57, 11.24, 26.25], [-4.45, 7.38, 26.6], [-1.18, 5.98, 26.68], [2.62, 9.49, 27.66], [5.92, 8.11, 27.81], [-0.08, 4.23, 28.05], [-3.1, 6.04, 28.22], [-1.49, 2.4, 28.32], [2.19, 11.62, 28.38], [1.64, 7.69, 28.88], [-0.92, 6.3, 28.97], [0.71, 9.84, 29.18], [3.92, 8.21, 29.27], [-2.08, 4.26, 29.51], [1.12, 13.32, 29.41], [-1.03, 13.1, 41.3], [2.86, 4.39, 40.04], [-1.03, 13.1, 38.47], [2.86, 4.39, 37.06], [-1.03, 13.02, 35.51], [2.9, 4.35, 34.07], [-0.92, 12.63, 31.63], [2.48, 4.18, 31.24], [2.08, 9.23, 41.3], [-0.25, 8.26, 40.04], [2.09, 9.23, 38.47], [-0.25, 8.26, 37.06], [2.04, 9.28, 35.56], [-0.21, 8.34, 34.08], [2.07, 9.13, 32.58], [-0.22, 8.28, 30.96], [-0.25, 0.52, 41.3], [3.64, 7.29, 40.04], [-0.25, 0.52, 38.47], [3.64, 7.29, 37.06], [-0.3, 0.51, 35.63], [3.63, 7.19, 34.15], [5.85, 8.21, 32.78], [3.6, 7.11, 31.32], [-3.37, 4.39, 41.3], [0.53, 11.16, 40.04], [-3.37, 4.39, 38.47], [0.53, 11.16, 37.06], [-3.39, 4.37, 35.65], [0.52, 11.27, 33.78], [-3.18, 4.59, 32.9], [1.57, 11.27, 30.95], [0.52, 3.42, 41.3], [-1.81, 2.45, 40.04], [0.53, 3.42, 38.47], [-1.81, 2.45, 37.06], [0.52, 3.39, 35.64], [4.3, 10.14, 34.08], [0.42, 3.29, 32.84], [-1.61, 2.28, 31.02], [-2.59, 7.29, 41.3], [-4.92, 6.32, 40.04], [-2.59, 7.29, 38.47], [-4.92, 6.32, 37.06], [-2.55, 7.34, 35.59], [-4.98, 6.34, 34.25], [-2.44, 7.42, 32.64], [-4.86, 6.51, 31.54], [1.3, 6.32, 41.3], [-1.03, 5.35, 40.04], [1.31, 6.32, 38.47], [-1.03, 5.36, 37.06], [1.34, 6.35, 35.61], [-0.93, 5.43, 34.24], [1.3, 6.32, 32.71], [-0.94, 5.29, 31.4], [-1.81, 10.19, 41.3], [-4.15, 9.23, 40.04], [-1.81, 10.19, 38.47], [-4.15, 9.23, 37.06], [-1.76, 10.23, 35.55], [-4.14, 9.19, 34.14], [-1.83, 10.17, 32.57], [-4.23, 9.16, 31.18]], "relaxed_positions_A": [[-1.44, 9.9, 6.7], [1.73, 3.49, 6.73], [2.01, 7.4, 6.89], [-1.05, 13.39, 7.02], [0.63, 1.52, 7.29], [-1.96, 7.78, 7.41], [-2.49, 11.66, 7.76], [1.19, 5.39, 7.88], [-3.4, 9.51, 8.01], [-0.21, 11.32, 8.19], [0.03, 15.09, 8.43], [3.28, 6.03, 8.55], [0.87, 1.77, 9.56], [-2.1, 8.12, 9.66], [-1.89, 12.0, 9.94], [1.3, 5.98, 10.08], [-3.26, 10.15, 10.26], [0.38, 3.87, 10.41], [-0.12, 7.74, 10.78], [3.51, 6.28, 10.92], [-1.03, 9.86, 11.05], [-4.08, 8.12, 11.2], [2.37, 4.25, 11.5], [-0.61, 13.37, 11.58], [-2.98, 9.86, 12.57], [0.27, 3.49, 12.67], [0.49, 7.36, 12.95], [3.67, 5.63, 13.11], [-0.88, 9.19, 13.24], [-3.47, 7.74, 13.39], [2.25, 3.87, 13.79], [-0.34, 13.07, 13.93], [1.34, 1.76, 14.07], [-1.71, 11.23, 14.22], [4.74, 7.36, 14.51], [1.77, 5.99, 14.6], [-0.61, 9.5, 15.6], [-3.59, 8.13, 15.7], [2.87, 4.26, 15.98], [-0.19, 13.73, 16.14], [1.5, 2.42, 16.27], [-1.09, 11.61, 16.41], [-1.6, 7.74, 16.82], [2.04, 6.29, 16.96], [-2.51, 9.86, 17.09], [-5.56, 8.13, 17.25], [0.89, 4.26, 17.53], [4.14, 5.63, 17.63], [-4.46, 9.86, 18.62], [-1.21, 11.23, 18.72], [5.24, 7.36, 19.01], [2.19, 5.63, 19.16], [-2.36, 9.19, 19.3], [-4.94, 7.74, 19.44], [0.77, 3.87, 19.84], [-1.82, 13.07, 19.99], [-0.13, 9.5, 20.12], [-3.19, 11.23, 20.27], [3.27, 7.36, 20.56], [0.29, 5.99, 20.66], [-2.09, 9.5, 21.65], [-5.06, 8.13, 21.75], [1.39, 4.26, 22.03], [4.57, 5.99, 22.19], [0.02, 2.42, 22.32], [-2.57, 11.61, 22.46], [-3.08, 7.74, 22.87], [0.56, 6.29, 23.01], [-3.99, 9.86, 23.14], [-0.81, 8.13, 23.3], [-0.59, 12.0, 23.59], [2.67, 5.63, 23.68], [0.29, 2.11, 24.68], [-2.69, 11.23, 24.77], [3.77, 7.36, 25.06], [0.72, 5.62, 25.21], [-3.84, 9.19, 25.34], [-0.18, 7.74, 25.48], [-0.71, 11.62, 25.87], [2.94, 5.32, 26.04], [-1.63, 9.5, 26.15], [1.57, 3.48, 26.34], [1.79, 7.36, 26.62], [-1.2, 13.73, 26.72], [-3.58, 9.48, 27.7], [-0.32, 8.13, 27.77], [-0.1, 11.91, 28.03], [3.08, 5.98, 28.26], [-1.47, 10.11, 28.32], [2.2, 3.83, 28.53], [-4.54, 7.74, 28.94], [-0.96, 14.01, 29.05], [0.71, 2.12, 29.23], [-2.28, 8.21, 29.44], [-1.99, 11.97, 29.55], [1.16, 5.59, 29.69], [-1.44, 2.15, 6.7], [1.73, 11.23, 6.73], [-4.22, 7.4, 6.89], [-1.05, 5.65, 7.02], [0.63, 9.26, 7.29], [4.27, 7.78, 7.41], [-2.49, 3.92, 7.76], [1.19, 13.14, 7.88], [2.83, 9.51, 8.01], [-0.21, 3.58, 8.19], [0.03, 7.35, 8.43], [-2.95, 6.03, 8.55], [0.87, 9.51, 9.56], [4.13, 8.12, 9.66], [-1.89, 4.26, 9.94], [1.3, 13.72, 10.08], [2.97, 10.15, 10.26], [0.38, 11.61, 10.41], [6.11, 7.74, 10.78], [-2.72, 6.28, 10.92], [-1.03, 2.11, 11.05], [2.15, 8.12, 11.2], [2.37, 12.0, 11.5], [-0.61, 5.63, 11.58], [3.25, 9.86, 12.57], [0.27, 11.23, 12.67], [-5.74, 7.36, 12.95], [-2.56, 5.63, 13.11], [-0.88, 1.45, 13.24], [2.76, 7.74, 13.39], [2.25, 11.61, 13.79], [-0.34, 5.32, 13.93], [1.34, 9.5, 14.07], [-1.71, 3.49, 14.22], [-1.49, 7.36, 14.51], [-4.46, 5.99, 14.6], [-0.61, 1.76, 15.6], [2.64, 8.13, 15.7], [-3.36, 4.26, 15.98], [-0.19, 5.99, 16.14], [1.5, 10.16, 16.27], [-1.09, 3.87, 16.41], [4.63, 7.74, 16.82], [-4.19, 6.29, 16.96], [3.72, 9.86, 17.09], [0.67, 8.13, 17.25], [0.89, 12.0, 17.53], [-2.09, 5.63, 17.63], [1.77, 9.86, 18.62], [-1.21, 3.49, 18.72], [-0.99, 7.36, 19.01], [-4.04, 5.63, 19.16], [3.87, 9.19, 19.3], [1.29, 7.74, 19.44], [0.77, 11.61, 19.84], [-1.82, 5.32, 19.99], [-0.13, 1.76, 20.12], [3.04, 11.23, 20.27], [-2.96, 7.36, 20.56], [0.29, 13.73, 20.66], [4.14, 9.5, 21.65], [1.17, 8.13, 21.75], [1.39, 12.0, 22.03], [-1.66, 5.99, 22.19], [0.02, 10.16, 22.32], [-2.57, 3.87, 22.46], [3.15, 7.74, 22.87], [0.56, 14.03, 23.01], [2.24, 9.86, 23.14], [5.42, 8.13, 23.3], [-0.59, 4.26, 23.59], [-3.56, 5.63, 23.68], [0.29, 9.86, 24.67], [-2.68, 3.49, 24.77], [-2.46, 7.36, 25.06], [0.71, 13.38, 25.22], [2.39, 9.19, 25.35], [6.04, 7.74, 25.51], [-0.7, 3.87, 25.91], [-3.28, 5.33, 26.05], [4.61, 9.49, 26.19], [1.58, 11.23, 26.3], [-4.44, 7.37, 26.63], [-1.17, 5.99, 26.71], [2.62, 9.49, 27.72], [5.92, 8.12, 27.85], [-0.06, 4.23, 28.09], [-3.08, 6.05, 28.27], [-1.47, 2.41, 28.36], [2.21, 11.62, 28.45], [1.65, 7.7, 28.91], [-0.88, 6.33, 29.03], [0.68, 9.83, 29.22], [3.92, 8.19, 29.33], [-2.04, 4.27, 29.54], [1.15, 13.32, 29.43], [-1.05, 13.11, 41.3], [2.85, 4.4, 40.04], [-1.04, 13.11, 38.47], [2.85, 4.4, 37.05], [-1.04, 13.02, 35.54], [2.87, 4.38, 34.11], [-0.91, 12.63, 31.71], [2.5, 4.26, 31.31], [2.07, 9.24, 41.3], [-0.27, 8.27, 40.04], [2.07, 9.24, 38.47], [-0.27, 8.27, 37.05], [2.01, 9.29, 35.58], [-0.24, 8.36, 34.12], [2.06, 9.13, 32.63], [-0.2, 8.26, 31.02], [-0.27, 0.53, 41.3], [3.63, 7.3, 40.04], [-0.27, 0.53, 38.47], [3.63, 7.3, 37.05], [-0.3, 0.55, 35.65], [3.63, 7.21, 34.23], [5.86, 8.26, 32.84], [3.67, 7.13, 31.44], [-3.38, 4.4, 41.3], [0.51, 11.17, 40.04], [-3.38, 4.4, 38.47], [0.51, 11.18, 37.05], [-3.41, 4.38, 35.67], [0.51, 11.28, 33.82], [-3.22, 4.65, 32.93], [1.54, 11.24, 31.0], [0.51, 3.43, 41.3], [-1.83, 2.46, 40.04], [0.51, 3.43, 38.47], [-1.83, 2.47, 37.05], [0.51, 3.41, 35.65], [4.26, 10.19, 34.1], [0.4, 3.29, 32.85], [-1.67, 2.26, 31.05], [-2.61, 7.3, 41.3], [-4.94, 6.33, 40.04], [-2.6, 7.3, 38.47], [-4.94, 6.34, 37.05], [-2.58, 7.33, 35.6], [-5.01, 6.35, 34.26], [-2.45, 7.44, 32.63], [-4.89, 6.57, 31.55], [1.29, 6.34, 41.3], [-1.05, 5.37, 40.04], [1.29, 6.34, 38.47], [-1.05, 5.37, 37.05], [1.33, 6.36, 35.63], [-0.94, 5.44, 34.26], [1.28, 6.37, 32.73], [-0.96, 5.3, 31.44], [-1.83, 10.21, 41.3], [-4.16, 9.24, 40.04], [-1.82, 10.21, 38.47], [-4.16, 9.24, 37.05], [-1.79, 10.24, 35.57], [-4.14, 9.2, 34.16], [-1.84, 10.19, 32.63], [-4.25, 9.24, 31.22]], "largest_force_eV_per_A": 0.016}, "notes_on_the_results": {"warnings": ["Alone, the slab of FeSi₂ has states deep in its gap, as a face that isn't fully reconstructed does. Its bare levels, the dipole and the work may therefore be far from a real surface's.", "The Fermi level has reached r²SCAN's own valence band, whose carriers hold it back, so the barriers are less sure. The edges are read just behind the relaxed atoms."]}, "run_times": ["structure search with the learned potential PET-MAD and D3 (256 atoms): 556 s on 16 vCPUs (AMD EPYC).", "r²SCAN+rVV10 potentials and edges of a bulk crystal in our DFT code (24 atoms): 9 s on 16 vCPUs (AMD EPYC).", "HSE06 band edges of a bulk crystal in our DFT code (24 atoms): 19 s on 16 vCPUs (AMD EPYC).", "r²SCAN+rVV10 relaxation of a slab in our DFT code, 3 runs (64 to 256 atoms): 74 to 1,121 s each on 16 vCPUs (AMD EPYC).", "r²SCAN+rVV10 single point of a slab in our DFT code (256 atoms): 586 s on 60 vCPUs (Intel Xeon).", "r²SCAN+rVV10 single point of a slab in our DFT code, 2 runs (64 to 192 atoms): 93 to 290 s each on 16 vCPUs (AMD EPYC, Intel Xeon)."]}